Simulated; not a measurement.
{"material": "P-3m1 BaMg₂P₂(0001) on P-3m1 HfS₂(0001)", "family": "junctions of semiconductors and insulators", "design": {"substrate": "HfS2", "film": "BaMg2P2", "fit": 1}, "method": "One abrupt interface between two stoichiometric slabs in vacuum, at 0 K, with the film strained to the substrate. Indices are on the axes of each space group's standard setting. Each crystal was relaxed beforehand in r²SCAN+rVV10 in VASP. The learned potential PET-MAD ranked its faces and endings, and with D3 chose the arrangement, and but for magnetic metals and some other magnets set the film's thinning and inner displacements and each slab's far face, which DFT holds as they are. r²SCAN+rVV10 in our DFT code (PAW, 480 eV, dipole correction) relaxed up to 6 Å on each side of the interface, and the same atoms of each slab alone, for up to three pairs of endings. The values are those of the pair with the highest work of separation less the cost of its two cuts, which is the potential's less what the bare slabs gain in DFT. Band edges are those of the unstrained bulk crystals in HSE06, plus any spin–orbit shift from r²SCAN in VASP, lined up by the atoms' potentials in each slab's middle, and followed to the interface along any field there.", "check_against_measurements": {"summary": "The valence offsets were compared with published measurements on 103 pairs, whatever face was measured, and the conduction offsets on 40, many of them derived from measured gaps. They were 0.91 and 0.93 eV off (root mean square). Half of the valence offsets were within 0.38 eV, but 19 missed by over 1 eV, and the worst by 3.9 eV. Sorted afterwards, those with a face that is said to be made neutral by a partly filled plane, or with a warning of a field, did no better than predicting no change, and those with a gap of over 6 eV were about 1.2 eV off. The work and the dipole are unchecked. About a fifth of the library was added after this comparison: most of its magnets, ordered alloys and semimetals, every crystal of over 24 atoms, and those with Pr, Nd or a noble gas.", "properties": {"valence offset": {"bar": "missed, with a mean error in a change of 0.92 eV, against a bar of 0.35 and 1.76 for predicting no change", "least_change_taken_as_resolved": "0.95 eV"}, "conduction offset": {"bar": "missed, with a mean error in a change of 0.70 eV, against a bar of 0.35 and 1.42 for predicting no change", "least_change_taken_as_resolved": "0.95 eV"}}}, "warnings": ["Nothing tests how far the two crystals would react in time, or whether this interface could be grown. Other faces, endings or oxygen contents can give very different values."], "caution": "Some of these results are doubtful; see the notes after them.", "substrate": {"formula": "HfS2", "space_group": "P-3m1", "lattice_lengths_A": [3.63, 3.63, 5.885], "face": "(0001)", "cells_in_the_ending": 1, "outer_planes_before_relaxing": "S, Hf at 1.4 Å, S at 2.9 Å", "on_the_relaxed_bare_face": "each element's outermost atom lies at a depth of 0.0 Å for S and 1.4 Å for Hf", "hse06_gap_eV": 1.85, "r2scan_rvv10_gap_without_spin_orbit_coupling_eV": 1.33, "spin_orbit_coupling_included": true, "bare_ionisation_energy_eV": 6.81, "bare_electron_affinity_eV": 4.96}, "film": {"formula": "BaMg2P2", "space_group": "P-3m1", "lattice_lengths_A": [4.35, 4.35, 7.578], "face": "(0001)", "cells_in_the_ending": 1, "outer_planes_before_relaxing": "Mg, P at 0.8 Å, Ba at 2.9 Å", "on_the_relaxed_bare_face": "each element's outermost atom lies at a depth of 0.0 Å for Mg, 0.6 Å for P and 2.8 Å for Ba", "note": "The lattice lengths are the unstrained crystal's, and the bare levels the strained film's.", "hse06_gap_eV": 1.76, "r2scan_rvv10_gap_without_spin_orbit_coupling_eV": 1.44, "spin_orbit_coupling_included": true, "bare_ionisation_energy_eV": 4.03, "bare_electron_affinity_eV": 2.28}, "fit": "3 cells of BaMg₂P₂(0001) on 4 of HfS₂(0001), with [01-10] along [11-20], in 45.6 Å² and 93 atoms; the film is strained by −3.6% and −3.6% in the plane and +2.0% along its normal", "values": {"valence_offset_eV": 1.42, "conduction_offset_eV": 1.33, "work_of_separation_J_per_m2": 0.51, "shortest_distance_across_A": 2.75, "interface_dipole_eV": -1.36, "alignment": "staggered (type II), with the lower conduction edge in HfS₂ and the higher valence edge in BaMg₂P₂"}, "standard_errors": {"valence_offset_eV": 0.2, "conduction_offset_eV": 0.2, "interface_dipole_eV": 0.2}, "definitions": {"valence_offset_eV": "The film's valence edge less the substrate's.", "conduction_offset_eV": "The film's conduction edge less the substrate's.", "work_of_separation_J_per_m2": "The energy to part the interface into two relaxed slabs, with the film still strained.", "shortest_distance_across_A": "The shortest distance between an atom of the substrate and one of the film.", "interface_dipole_eV": "How far joining raises the film's levels against the substrate's, from where a common vacuum level puts them.", "standard_errors": "Rough allowances for tied endings, a field in a slab, charge in r²SCAN's bands or a semimetal's gap on the k-mesh. They aren't statistical, and leave out the method's own error."}, "search": ["the learned potential PET-MAD, with D3's dispersion, relaxed 32 placings, and has a work of separation of 0.74 J/m² for this one", "HfS₂ ends, before relaxing and in one cell of its face, in S, Hf at 1.4 Å, S at 2.9 Å", "BaMg₂P₂ ends, before relaxing and in one cell of its face, in Mg, P at 0.8 Å, Ba at 2.9 Å"], "other_endings": [], "bonding": "shortest distance across 2.75 Å (Mg–S, the film's atom first); contacts within 1.17 times their covalent radii and 0.7 Å of both atoms' shortest: Mg–S 6.6 per nm² at 2.75–2.77 Å", "structure": {"cell_A": [[7.26, 0.0, 0.0], [-3.63, 6.287, 0.0], [0.0, 0.0, 57.6]], "symbols": "S Hf S S Hf S S Hf S S Hf S S Hf S S Hf S S Hf S S Hf S S Hf S S Hf S S Hf S S Hf S S Hf S S Hf S S Hf S S Hf S Mg P Ba P Mg Mg P Ba P Mg Mg P Ba P Mg Mg P Ba P Mg Mg P Ba P Mg Mg P Ba P Mg Mg P Ba P Mg Mg P Ba P Mg Mg P Ba P Mg", "substrate_atoms": 48, "positions_from_the_learned_potential_A": [[1.81, 1.04, 6.67], [3.62, 6.27, 8.1], [-0.0, 2.09, 9.54], [1.81, 1.05, 12.55], [0.0, 0.0, 13.98], [-0.0, 2.1, 15.42], [1.81, 1.05, 18.43], [0.0, 0.0, 19.87], [-0.0, 2.1, 21.31], [1.82, 1.03, 24.25], [-3.61, 6.27, 25.67], [0.04, 2.08, 27.16], [-0.0, 4.18, 6.67], [5.44, 3.13, 8.1], [-1.82, 5.23, 9.54], [-0.0, 4.19, 12.55], [5.44, 3.14, 13.98], [-1.81, 5.24, 15.42], [-0.0, 4.19, 18.43], [5.44, 3.14, 19.87], [-1.81, 5.24, 21.31], [0.01, 4.18, 24.25], [-1.8, 3.12, 25.67], [-1.81, 5.21, 27.16], [5.44, 1.04, 6.67], [-0.01, 6.27, 8.1], [3.63, 2.09, 9.54], [5.44, 1.05, 12.55], [3.63, 0.0, 13.98], [3.63, 2.1, 15.42], [5.44, 1.05, 18.43], [3.63, 0.0, 19.87], [3.63, 2.1, 21.31], [5.46, 1.03, 24.26], [0.01, 6.28, 25.67], [3.64, 2.08, 27.11], [3.63, 4.18, 6.67], [1.81, 3.13, 8.1], [1.81, 5.23, 9.54], [3.63, 4.19, 12.55], [1.81, 3.14, 13.98], [1.81, 5.24, 15.42], [3.63, 4.19, 18.43], [1.81, 3.14, 19.87], [1.81, 5.24, 21.31], [3.65, 4.19, 24.26], [1.84, 3.13, 25.66], [1.82, 5.24, 27.16], [3.66, 6.24, 50.93], [4.87, 4.14, 50.3], [-1.18, 6.24, 48.09], [-3.6, 6.24, 45.96], [-2.39, 4.15, 45.17], [-3.6, 6.24, 43.31], [-2.39, 4.15, 42.52], [-1.18, 6.24, 40.38], [-3.6, 6.24, 38.23], [-2.39, 4.15, 37.44], [-3.6, 6.24, 35.58], [-2.39, 4.15, 34.79], [-1.17, 6.26, 32.59], [-3.6, 6.24, 30.56], [-2.36, 4.2, 29.7], [3.66, 2.05, 50.93], [1.24, 6.24, 50.3], [-1.18, 2.05, 48.09], [3.66, 2.05, 45.96], [1.24, 6.24, 45.17], [3.66, 2.05, 43.31], [1.24, 6.24, 42.52], [-1.18, 2.05, 40.38], [3.66, 2.05, 38.23], [1.24, 6.24, 37.44], [3.66, 2.05, 35.58], [1.24, 6.24, 34.79], [6.06, 2.05, 32.59], [3.66, 2.05, 30.45], [1.27, 6.19, 29.7], [0.03, 4.14, 50.93], [1.24, 2.05, 50.3], [2.45, 4.15, 48.09], [0.03, 4.15, 45.96], [1.24, 2.05, 45.17], [0.03, 4.15, 43.31], [1.24, 2.05, 42.52], [2.45, 4.15, 40.38], [0.03, 4.15, 38.23], [1.24, 2.05, 37.44], [0.03, 4.15, 35.58], [1.24, 2.05, 34.79], [2.46, 4.13, 32.59], [0.03, 4.15, 30.55], [1.18, 2.05, 29.7]], "relaxed_positions_A": [[1.81, 1.04, 6.67], [3.62, 6.27, 8.1], [-0.0, 2.09, 9.54], [1.81, 1.05, 12.55], [0.0, 0.0, 13.98], [0.0, 2.1, 15.42], [1.81, 1.05, 18.43], [0.0, 0.0, 19.87], [0.0, 2.1, 21.31], [1.81, 1.03, 24.26], [-3.62, 6.28, 25.7], [0.03, 2.09, 27.18], [-0.0, 4.18, 6.67], [5.44, 3.13, 8.1], [-1.82, 5.23, 9.54], [0.0, 4.19, 12.55], [5.44, 3.14, 13.98], [-1.81, 5.24, 15.42], [0.0, 4.19, 18.43], [5.44, 3.14, 19.87], [-1.81, 5.24, 21.31], [0.01, 4.18, 24.26], [-1.82, 3.13, 25.68], [-1.8, 5.21, 27.18], [5.44, 1.04, 6.67], [-0.01, 6.27, 8.1], [3.63, 2.09, 9.54], [5.44, 1.05, 12.55], [3.63, 0.0, 13.98], [3.63, 2.1, 15.42], [5.44, 1.05, 18.43], [3.63, 0.0, 19.87], [3.63, 2.1, 21.31], [5.47, 1.03, 24.26], [0.01, 6.29, 25.68], [3.64, 2.09, 27.11], [3.63, 4.18, 6.67], [1.81, 3.13, 8.1], [1.81, 5.23, 9.54], [3.63, 4.19, 12.55], [1.81, 3.14, 13.98], [1.81, 5.24, 15.42], [3.63, 4.19, 18.43], [1.81, 3.14, 19.87], [1.81, 5.24, 21.31], [3.64, 4.2, 24.26], [1.83, 3.12, 25.68], [1.81, 5.24, 27.18], [3.65, 6.24, 50.96], [4.86, 4.14, 50.34], [-1.18, 6.25, 48.12], [-3.6, 6.24, 45.99], [-2.39, 4.15, 45.2], [-3.6, 6.24, 43.34], [-2.39, 4.15, 42.56], [-1.18, 6.24, 40.41], [-3.6, 6.24, 38.26], [-2.39, 4.15, 37.47], [-3.6, 6.24, 35.61], [-2.39, 4.15, 34.83], [-1.17, 6.26, 32.62], [-3.6, 6.24, 30.58], [-2.36, 4.21, 29.7], [3.65, 2.05, 50.96], [1.23, 6.24, 50.34], [-1.18, 2.05, 48.12], [3.66, 2.05, 45.99], [1.24, 6.24, 45.2], [3.66, 2.05, 43.34], [1.24, 6.24, 42.56], [-1.18, 2.05, 40.41], [3.66, 2.05, 38.26], [1.24, 6.24, 37.47], [3.66, 2.05, 35.61], [1.24, 6.24, 34.83], [6.06, 2.06, 32.62], [3.66, 2.05, 30.43], [1.28, 6.19, 29.7], [0.02, 4.15, 50.96], [1.23, 2.05, 50.34], [2.45, 4.15, 48.12], [0.03, 4.15, 45.99], [1.24, 2.05, 45.2], [0.03, 4.15, 43.34], [1.24, 2.05, 42.56], [2.45, 4.15, 40.41], [0.03, 4.15, 38.26], [1.24, 2.05, 37.47], [0.03, 4.15, 35.61], [1.24, 2.05, 34.83], [2.46, 4.13, 32.62], [0.03, 4.15, 30.56], [1.18, 2.05, 29.7]], "largest_force_eV_per_A": 0.052}, "notes_on_the_results": {"warnings": ["In r²SCAN's narrower gaps the two crystals' bands overlap, so charge that passes between them may make the offsets too small."]}, "run_times": ["structure search with the learned potential PET-MAD and D3 (93 atoms): 76 s on 16 vCPUs (Intel Xeon).", "r²SCAN+rVV10 potentials and edges of a bulk crystal in our DFT code, 2 runs (3 to 5 atoms): 4 to 5 s each on 16 vCPUs (AMD EPYC).", "HSE06 band edges of a bulk crystal in our DFT code, 2 runs (3 to 5 atoms): 8 s each on 16 vCPUs (AMD EPYC).", "r²SCAN+rVV10 relaxation of a slab in our DFT code, 3 runs (45 to 93 atoms): 23 to 276 s each on 16 vCPUs (AMD EPYC).", "r²SCAN+rVV10 single point of a slab in our DFT code, 3 runs (45 to 93 atoms): 16 to 161 s each on 16 vCPUs (AMD EPYC, Intel Xeon)."]}